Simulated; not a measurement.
{"formula": "Sr5W2N7", "space_group": "P-1", "property": "orbital make-up of the electronic states", "method": {"name": "r²SCAN, with Löwdin's projections of the states", "program": "our DFT code", "known_error": "In our tests on 61 crystals, our DFT code and VASP agreed within 0.05 eV on a centre and 1 point on a share nine times in ten, but another choice of orbitals often changes a share by 10 to 60% of itself, and typically moves a centre by 0.1 eV, or by 0.3 for an early metal's d and 0.7 for a metal's p."}, "notes": ["Our DFT code projects the states on free atoms' orbitals, made orthogonal by Löwdin's method, and our own script averages over energy, so counts and shares are approximate.", "A shell's centre is the mean energy of the middle 80% of its filled states, over all its element's atoms, and its marks are the means around their 10% and 90% points. Its count includes its share of the bonds, so a formally empty shell has one too.", "What a shell has below the lowest energy that is counted, as in the 2s bands of N, O and F, is left out, so its count can be short.", "Energies are from the valence-band top, and states are counted down to −12 eV. A shell may have gaps between its marks, so its centre is a mean and needn't be a level. Weight in a distant band can pull a mark far out, and the centre too.", "The shares of the highest filled and the lowest empty state are means over any states that are degenerate with them. Those within 0.3 eV can differ, since a flatter band nearby can outweigh that state.", "The rest of the states lies in shells that aren't named, such as most elements' outer s, or in no orbital, as between the atoms. Most metals' empty p shells aren't projected on, so their neighbours' counts and shares take in part of that weight.", "The empty d shell of Sr is projected on for the shares, and not for the counts.", "The d shell of Sr is wide enough to take in part of the neighbours' states, so its weight in the filled states can be too high.", "These states are calculated without spin–orbit coupling, which would split W 5d.", "The remaining notes are on the crystal's structure and ground state.", "The gap in r²SCAN is typically 20 to 30% too narrow, by our tests."], "structure": {"cell": {"a": 6.466, "b": 9.338, "c": 9.346, "alpha": 64.42, "beta": 83.8, "gamma": 89.22}, "sites": [["Sr", "2i", 0.0968, 0.2074, 0.4243], ["Sr", "2i", 0.2041, 0.4153, 0.6487], ["Sr", "2i", 0.239, 0.0125, 0.0539], ["Sr", "2i", 0.345, 0.5926, 0.178], ["Sr", "2i", 0.401, 0.8471, 0.74], ["W", "2i", 0.0794, 0.3533, 0.026], ["W", "2i", 0.3787, 0.7848, 0.416], ["N", "2i", 0.0239, 0.5483, 0.8274], ["N", "2i", 0.088, 0.8115, 0.9601], ["N", "2i", 0.1488, 0.6731, 0.401], ["N", "2i", 0.2688, 0.9478, 0.4618], ["N", "2i", 0.3503, 0.2944, 0.043], ["N", "2i", 0.4542, 0.1337, 0.7806], ["N", "2i", 0.466, 0.3476, 0.4197]], "relaxed_in": "r²SCAN", "starting_structure": "a guess, made by putting other elements into another crystal's structure, and relaxing or resizing it with learned potentials"}, "values": {"filled_shells": {"W 5d": {"electrons_per_atom": 3.7, "centre_eV": -4.18, "lower_mark_eV": -5.1, "upper_mark_eV": -2.1}, "N 2p": {"electrons_per_atom": 4.4, "centre_eV": -2.99, "lower_mark_eV": -4.6, "upper_mark_eV": -1.6}}, "shares_within_0.3_eV_of_the_valence_band_top_percent": {"W 5d": 55, "Sr 4d": 18, "N 2p": 14, "the rest": 14}, "shares_within_0.3_eV_of_the_conduction_band_bottom_percent": {"Sr 4d": 54, "W 5d": 25, "N 2p": 11, "the rest": 10}, "shares_of_the_highest_filled_state_percent": {"W 5d": 56, "Sr 4d": 15, "N 2p": 15, "the rest": 15}, "shares_of_the_lowest_empty_state_percent": {"Sr 4d": 64, "W 5d": 22, "N 2p": 8, "the rest": 6}}, "ground_state": {"method": "r²SCAN", "program": "our DFT code", "energy_above_hull_meV_per_atom": 0, "magnetic_order": "none"}, "run_times": {"this_property": ["Our DFT code, r²SCAN single point with density of states, 2 runs (28 atoms, 36 k-points, 441-point k-mesh for the density of states): 2.0 to 2.6 min each on 16 vCPUs (AMD EPYC).", "Of these, the runs added for the analysis of the shells (methods run: r²SCAN) used 32 vCPU-minutes.", "Of these, the runs added for the analysis of the band edges (methods run: r²SCAN) used 41 vCPU-minutes.", "A calculation may also rest on runs that weren't added for it."]}}